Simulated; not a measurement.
{"material": "P4₂/mnm SnO₂(110) on I4/mmm Li₂CN₂(100)", "family": "junctions of semiconductors and insulators", "design": {"substrate": "Li2CN2", "film": "SnO2", "fit": 1}, "method": "One abrupt interface between two stoichiometric slabs in vacuum, at 0 K, with the film strained to the substrate. Indices are on the axes of each space group's standard setting. Each crystal was relaxed beforehand in r²SCAN+rVV10 in VASP. The learned potential PET-MAD ranked its faces and endings, and with D3 chose the arrangement, and but for magnetic metals and some other magnets set the film's thinning and inner displacements and each slab's far face, which DFT holds as they are. r²SCAN+rVV10 in our DFT code (PAW, 480 eV, dipole correction) relaxed up to 6 Å on each side of the interface, and the same atoms of each slab alone, for up to three pairs of endings. The values are those of the pair with the highest work of separation less the cost of its two cuts, which is the potential's less what the bare slabs gain in DFT. Band edges are those of the unstrained bulk crystals in HSE06, plus any spin–orbit shift from r²SCAN in VASP, lined up by the atoms' potentials in each slab's middle, and followed to the interface along any field there.", "check_against_measurements": {"summary": "The valence offsets were compared with published measurements on 103 pairs, whatever face was measured, and the conduction offsets on 40, many of them derived from measured gaps. They were 0.91 and 0.93 eV off (root mean square). Half of the valence offsets were within 0.38 eV, but 19 missed by over 1 eV, and the worst by 3.9 eV. Sorted afterwards, those with a face that is said to be made neutral by a partly filled plane, or with a warning of a field, did no better than predicting no change, and those with a gap of over 6 eV were about 1.2 eV off. The work and the dipole are unchecked. About a fifth of the library was added after this comparison: most of its magnets, ordered alloys and semimetals, every crystal of over 24 atoms, and those with Pr, Nd or a noble gas.", "properties": {"valence offset": {"bar": "missed, with a mean error in a change of 0.92 eV, against a bar of 0.35 and 1.76 for predicting no change", "least_change_taken_as_resolved": "0.95 eV"}, "conduction offset": {"bar": "missed, with a mean error in a change of 0.70 eV, against a bar of 0.35 and 1.42 for predicting no change", "least_change_taken_as_resolved": "0.95 eV"}}}, "known_limit": "Our DFT code often warns that a k-mesh, which is shifted off Γ, lacks the crystal's symmetry. For 107 bulk crystals with that warning, the HSE06 gaps were within 0.1 eV of VASP's. Its effect on the slabs is untested.", "warnings": ["Nothing tests how far the two crystals would react in time, or whether this interface could be grown. Other faces, endings or oxygen contents can give very different values."], "substrate": {"formula": "Li2CN2", "space_group": "I4/mmm", "lattice_lengths_A": [3.635, 3.635, 8.727], "face": "(100)", "cells_in_the_ending": 1, "outer_planes_before_relaxing": "Li₂CN₂, Li₂CN₂ at 1.8 Å", "on_the_relaxed_bare_face": "each element's outermost atom lies at a depth of 0.0 Å for C, 0.0 Å for N and 0.0 Å for Li", "hse06_gap_eV": 4.92, "r2scan_rvv10_gap_without_spin_orbit_coupling_eV": 3.94, "spin_orbit_coupling_included": false, "bare_ionisation_energy_eV": 5.6, "bare_electron_affinity_eV": 0.68}, "film": {"formula": "SnO2", "space_group": "P4_2/mnm", "lattice_lengths_A": [4.752, 4.752, 3.205], "face": "(110)", "cells_in_the_ending": 1, "outer_planes_before_relaxing": "O, Sn₂O₂ at 1.3 Å, O at 2.6 Å", "on_the_relaxed_bare_face": "each element's outermost atom lies at a depth of 0.0 Å for O and 1.2 Å for Sn", "note": "The lattice lengths are the unstrained crystal's, and the bare levels the strained film's.", "hse06_gap_eV": 2.85, "r2scan_rvv10_gap_without_spin_orbit_coupling_eV": 1.75, "spin_orbit_coupling_included": true, "bare_ionisation_energy_eV": 9.23, "bare_electron_affinity_eV": 6.38}, "fit": "3 cells of SnO₂(110) on 2 of Li₂CN₂(100), with [1-1-1] along [010], in 63.4 Å² and 208 atoms; the film is strained by +1.9% and −3.6% in the plane and +0.9% along its normal", "values": {"valence_offset_eV": -1.99, "conduction_offset_eV": -4.06, "work_of_separation_J_per_m2": 1.15, "shortest_distance_across_A": 2.04, "interface_dipole_eV": 1.64, "alignment": "staggered (type II), with the lower conduction edge in SnO₂ and the higher valence edge in Li₂CN₂"}, "standard_errors": {}, "definitions": {"valence_offset_eV": "The film's valence edge less the substrate's.", "conduction_offset_eV": "The film's conduction edge less the substrate's.", "work_of_separation_J_per_m2": "The energy to part the interface into two relaxed slabs, with the film still strained.", "shortest_distance_across_A": "The shortest distance between an atom of the substrate and one of the film.", "interface_dipole_eV": "How far joining raises the film's levels against the substrate's, from where a common vacuum level puts them."}, "search": ["the learned potential PET-MAD, with D3's dispersion, relaxed 32 placings, and has a work of separation of 1.19 J/m² for this one", "Li₂CN₂ ends, before relaxing and in one cell of its face, in Li₂CN₂, Li₂CN₂ at 1.8 Å", "SnO₂ ends, before relaxing and in one cell of its face, in O, Sn₂O₂ at 1.3 Å, O at 2.6 Å"], "other_endings": [], "bonding": "shortest distance across 2.04 Å (O–Li, the film's atom first); contacts within 1.17 times their covalent radii and 0.7 Å of both atoms' shortest: O–Li 6.3 per nm² at 2.04–2.07 Å, Sn–N 3.2 per nm² at 2.15 Å", "structure": {"cell_A": [[-7.27, 0.0, 0.0], [-3.635, -8.727, 0.0], [0.0, 0.0, 50.4]], "symbols": "Li Li C N N Li Li C N N Li Li C N N Li Li C N N Li Li C N N Li Li C N N Li Li C N N Li Li C N N Li Li C N N Li Li C N N Li Li C N N Li Li C N N Li Li C N N Li Li C N N Li Li C N N Li Li C N N Li Li C N N Li Li C N N Li Li C N N Li Li C N N O Sn Sn O O O O Sn Sn O O O O Sn Sn O O O O Sn Sn O O O O Sn Sn O O O O Sn Sn O O O O Sn Sn O O O O Sn Sn O O O O Sn Sn O O O O Sn Sn O O O O Sn Sn O O O O Sn Sn O O O O Sn Sn O O O O Sn Sn O O O O Sn Sn O O O O Sn Sn O O O O Sn Sn O O O O Sn Sn O O O", "substrate_atoms": 100, "positions_from_the_learned_potential_A": [[-7.27, -6.35, 6.59], [-7.27, -2.38, 6.58], [-5.45, -4.37, 6.57], [-5.45, -5.6, 6.58], [-5.45, -3.14, 6.58], [-5.45, -2.19, 8.35], [-5.45, -6.55, 8.35], [-3.63, -0.0, 8.34], [-7.27, -1.23, 8.33], [-7.27, -7.51, 8.33], [-7.27, -6.54, 10.17], [-7.27, -2.19, 10.17], [-5.45, -4.37, 10.18], [-5.45, -5.59, 10.18], [-5.45, -3.14, 10.18], [-5.45, -2.18, 11.99], [-5.45, -6.54, 11.99], [-7.27, -8.73, 11.99], [-7.27, -1.23, 11.99], [-7.27, -7.5, 11.99], [-7.27, -6.54, 13.81], [-7.27, -2.18, 13.81], [-5.45, -4.36, 13.81], [-5.45, -5.59, 13.81], [-5.45, -3.13, 13.81], [-5.45, -2.18, 15.62], [-5.45, -6.54, 15.62], [-3.64, 0.0, 15.62], [-7.27, -1.23, 15.62], [-7.27, -7.5, 15.62], [-7.27, -6.54, 17.44], [-7.27, -2.18, 17.44], [-5.45, -4.36, 17.44], [-5.45, -5.59, 17.44], [-5.45, -3.13, 17.44], [-5.53, -2.11, 19.3], [-5.42, -6.49, 19.28], [-7.23, -8.7, 19.23], [-7.37, -1.25, 19.3], [-7.17, -7.48, 19.3], [-7.04, -6.45, 21.3], [-7.5, -2.26, 21.3], [-5.39, -4.2, 21.16], [-5.24, -5.42, 21.11], [-5.54, -2.98, 21.19], [-5.24, -1.68, 22.89], [-4.73, -6.31, 23.06], [-6.82, -8.41, 22.81], [-3.54, -0.68, 22.24], [-6.47, -7.33, 23.34], [-3.63, -6.35, 6.59], [-3.63, -2.38, 6.58], [-9.08, -4.37, 6.57], [-9.08, -5.6, 6.58], [-1.81, -3.14, 6.58], [-1.82, -2.19, 8.35], [-9.09, -6.55, 8.35], [-7.27, -0.0, 8.34], [-3.63, -1.23, 8.33], [-3.63, -7.51, 8.33], [-3.63, -6.54, 10.17], [-3.64, -2.19, 10.17], [-9.09, -4.37, 10.18], [-9.09, -5.59, 10.18], [-1.82, -3.14, 10.18], [-1.82, -2.18, 11.99], [-9.09, -6.54, 11.99], [-3.64, -8.73, 11.99], [-3.64, -1.23, 11.99], [-3.64, -7.5, 11.99], [-3.64, -6.54, 13.81], [-3.64, -2.18, 13.81], [-1.82, -4.36, 13.81], [-9.09, -5.59, 13.81], [-1.82, -3.13, 13.81], [-1.82, -2.18, 15.62], [-9.09, -6.54, 15.62], [0.0, 0.0, 15.62], [-3.64, -1.23, 15.62], [-3.64, -7.5, 15.62], [-3.64, -6.54, 17.44], [-3.64, -2.18, 17.44], [-1.82, -4.36, 17.44], [-9.09, -5.59, 17.44], [-1.82, -3.13, 17.44], [-1.86, -2.23, 19.28], [-9.01, -6.61, 19.31], [-0.04, -0.02, 19.23], [-3.66, -1.2, 19.16], [-3.61, -7.53, 19.16], [-3.6, -6.62, 20.93], [-3.68, -2.09, 20.94], [-1.88, -4.52, 21.16], [-9.0, -5.74, 21.19], [-2.03, -3.3, 21.11], [-2.54, -2.41, 23.06], [-9.31, -7.02, 22.88], [-0.45, -0.31, 22.81], [-0.79, -1.39, 23.34], [-3.73, -8.04, 22.24], [-6.06, -7.27, 43.83], [-3.03, -5.81, 42.36], [-5.45, -8.72, 42.64], [-8.55, -6.75, 42.63], [-3.56, -7.78, 42.64], [-6.05, -7.27, 41.18], [-3.03, -5.81, 40.37], [-7.26, -4.36, 39.13], [-9.69, -7.27, 39.03], [-4.24, -8.18, 39.08], [-7.86, -6.35, 39.08], [-3.02, -5.81, 37.77], [-7.26, -4.36, 37.02], [-3.02, -5.81, 35.7], [-6.65, -5.81, 35.7], [-8.49, -6.73, 35.7], [-3.61, -7.79, 35.7], [-7.26, -4.36, 34.38], [-3.02, -5.81, 33.63], [-7.26, -4.35, 32.31], [-9.68, -7.26, 32.31], [-4.25, -8.19, 32.31], [-7.85, -6.34, 32.31], [-3.02, -5.81, 30.99], [-7.26, -4.36, 30.24], [-3.04, -5.8, 28.93], [-6.66, -5.83, 28.97], [-8.51, -6.72, 28.91], [-3.62, -7.8, 28.89], [-7.27, -4.36, 27.67], [-3.08, -5.75, 26.84], [-7.27, -4.36, 25.72], [-9.75, -7.28, 25.61], [-4.33, -8.12, 25.55], [-7.93, -6.28, 25.58], [-3.09, -5.9, 24.17], [-1.21, -1.45, 43.83], [-9.08, -8.72, 42.36], [-7.87, -2.9, 42.64], [-3.71, -0.93, 42.63], [-5.98, -1.96, 42.64], [-1.21, -1.45, 41.18], [-9.08, -8.72, 40.37], [-6.05, -7.27, 39.13], [-4.84, -1.45, 39.03], [-6.67, -2.36, 39.08], [-3.01, -0.53, 39.08], [-9.08, -8.72, 37.77], [-6.05, -7.27, 37.02], [-9.08, -8.72, 35.7], [-5.44, -8.72, 35.7], [-3.64, -0.92, 35.7], [-6.03, -1.97, 35.7], [-6.05, -7.26, 34.38], [-9.08, -8.72, 33.63], [-6.05, -7.26, 32.31], [-4.84, -1.45, 32.31], [-6.67, -2.37, 32.31], [-3.0, -0.52, 32.31], [-9.08, -8.72, 30.99], [-6.05, -7.27, 30.24], [-9.08, -8.72, 28.96], [-5.45, -8.72, 28.89], [-3.64, -0.92, 28.89], [-6.02, -1.99, 28.91], [-6.09, -7.24, 27.57], [-9.08, -8.72, 26.92], [-6.19, -7.31, 25.49], [-4.78, -1.45, 25.61], [-6.61, -2.44, 25.59], [-2.94, -0.6, 25.54], [-9.09, -8.72, 24.33], [-7.27, -4.36, 43.83], [-4.24, -2.9, 42.36], [-6.66, -5.81, 42.64], [-2.49, -3.84, 42.63], [-4.77, -4.87, 42.64], [-7.27, -4.36, 41.18], [-4.24, -2.9, 40.37], [-1.21, -1.45, 39.13], [-3.63, -4.36, 39.03], [-5.45, -5.27, 39.08], [-1.8, -3.44, 39.08], [-4.23, -2.9, 37.77], [-1.21, -1.45, 37.02], [-4.23, -2.9, 35.7], [-7.87, -2.9, 35.7], [-2.43, -3.83, 35.7], [-4.82, -4.88, 35.7], [-1.2, -1.45, 34.38], [-4.23, -2.9, 33.63], [-1.2, -1.45, 32.31], [-3.63, -4.36, 32.31], [-5.46, -5.28, 32.31], [-1.79, -3.43, 32.31], [-4.23, -2.9, 30.99], [-1.21, -1.45, 30.24], [-4.22, -2.91, 28.93], [-7.87, -2.89, 28.97], [-2.42, -3.82, 28.93], [-4.84, -4.89, 28.93], [-1.18, -1.48, 27.57], [-4.18, -2.97, 26.84], [-1.08, -1.41, 25.49], [-3.63, -4.36, 25.4], [-5.55, -5.27, 25.22], [-1.71, -3.45, 25.22], [-4.18, -2.82, 24.17]], "relaxed_positions_A": [[-7.27, -6.35, 6.59], [-7.27, -2.38, 6.58], [-5.45, -4.37, 6.57], [-5.45, -5.6, 6.58], [-5.45, -3.14, 6.58], [-5.45, -2.19, 8.35], [-5.45, -6.55, 8.35], [-3.63, -0.0, 8.34], [-7.27, -1.23, 8.33], [-7.27, -7.51, 8.33], [-7.27, -6.54, 10.17], [-7.27, -2.19, 10.17], [-5.45, -4.37, 10.18], [-5.45, -5.59, 10.18], [-5.45, -3.14, 10.18], [-5.45, -2.18, 11.99], [-5.45, -6.54, 11.99], [-7.27, -8.73, 11.99], [-7.27, -1.23, 11.99], [-7.27, -7.5, 11.99], [-7.27, -6.54, 13.81], [-7.27, -2.18, 13.81], [-5.45, -4.36, 13.81], [-5.45, -5.59, 13.81], [-5.45, -3.13, 13.81], [-5.45, -2.18, 15.62], [-5.45, -6.54, 15.62], [-3.64, 0.0, 15.62], [-7.27, -1.23, 15.62], [-7.27, -7.5, 15.62], [-7.27, -6.54, 17.44], [-7.27, -2.18, 17.44], [-5.45, -4.36, 17.44], [-5.45, -5.59, 17.44], [-5.45, -3.13, 17.44], [-5.54, -2.13, 19.28], [-5.4, -6.5, 19.25], [-7.23, -8.69, 19.25], [-7.38, -1.26, 19.33], [-7.16, -7.47, 19.33], [-7.04, -6.45, 21.23], [-7.5, -2.27, 21.23], [-5.39, -4.21, 21.16], [-5.23, -5.43, 21.11], [-5.55, -2.98, 21.2], [-5.26, -1.7, 22.85], [-4.74, -6.32, 23.0], [-6.84, -8.41, 22.81], [-3.56, -0.68, 22.25], [-6.5, -7.33, 23.35], [-3.63, -6.35, 6.59], [-3.63, -2.38, 6.58], [-9.08, -4.37, 6.57], [-9.08, -5.6, 6.58], [-1.81, -3.14, 6.58], [-1.82, -2.19, 8.35], [-9.09, -6.55, 8.35], [-7.27, -0.0, 8.34], [-3.63, -1.23, 8.33], [-3.63, -7.51, 8.33], [-3.63, -6.54, 10.17], [-3.64, -2.19, 10.17], [-9.09, -4.37, 10.18], [-9.09, -5.59, 10.18], [-1.82, -3.14, 10.18], [-1.82, -2.18, 11.99], [-9.09, -6.54, 11.99], [-3.64, -8.73, 11.99], [-3.64, -1.23, 11.99], [-3.64, -7.5, 11.99], [-3.64, -6.54, 13.81], [-3.64, -2.18, 13.81], [-1.82, -4.36, 13.81], [-9.09, -5.59, 13.81], [-1.82, -3.13, 13.81], [-1.82, -2.18, 15.62], [-9.09, -6.54, 15.62], [0.0, 0.0, 15.62], [-3.64, -1.23, 15.62], [-3.64, -7.5, 15.62], [-3.64, -6.54, 17.44], [-3.64, -2.18, 17.44], [-1.82, -4.36, 17.44], [-9.09, -5.59, 17.44], [-1.82, -3.13, 17.44], [-1.87, -2.23, 19.25], [-9.0, -6.59, 19.28], [-0.04, -0.03, 19.25], [-3.67, -1.19, 19.16], [-3.6, -7.54, 19.16], [-3.58, -6.62, 20.91], [-3.69, -2.1, 20.91], [-1.88, -4.52, 21.16], [-8.99, -5.74, 21.2], [-2.04, -3.3, 21.11], [-2.53, -2.4, 23.0], [-9.28, -7.02, 22.85], [-0.43, -0.31, 22.81], [-0.77, -1.39, 23.35], [-3.71, -8.03, 22.25], [-6.06, -7.27, 43.83], [-3.03, -5.81, 42.37], [-5.45, -8.72, 42.65], [-8.56, -6.75, 42.64], [-3.56, -7.78, 42.64], [-6.06, -7.27, 41.19], [-3.03, -5.82, 40.37], [-7.27, -4.36, 39.14], [-9.69, -7.27, 39.04], [-4.25, -8.18, 39.08], [-7.86, -6.35, 39.09], [-3.02, -5.81, 37.77], [-7.27, -4.36, 37.03], [-3.02, -5.81, 35.71], [-6.66, -5.81, 35.71], [-8.5, -6.74, 35.7], [-3.61, -7.79, 35.71], [-7.27, -4.36, 34.38], [-3.03, -5.81, 33.64], [-7.27, -4.36, 32.32], [-9.69, -7.27, 32.32], [-4.26, -8.19, 32.31], [-7.85, -6.34, 32.32], [-3.02, -5.81, 30.99], [-7.27, -4.36, 30.25], [-3.04, -5.8, 28.92], [-6.67, -5.83, 28.97], [-8.51, -6.72, 28.94], [-3.63, -7.8, 28.93], [-7.27, -4.36, 27.68], [-3.09, -5.75, 26.86], [-7.27, -4.36, 25.72], [-9.76, -7.27, 25.61], [-4.33, -8.12, 25.59], [-7.93, -6.28, 25.63], [-3.09, -5.9, 24.18], [-1.22, -1.45, 43.83], [-9.09, -8.72, 42.37], [-7.88, -2.91, 42.65], [-3.71, -0.94, 42.64], [-5.99, -1.97, 42.64], [-1.21, -1.45, 41.19], [-9.09, -8.72, 40.37], [-6.06, -7.27, 39.14], [-4.84, -1.45, 39.04], [-6.67, -2.37, 39.08], [-3.02, -0.54, 39.09], [-9.08, -8.72, 37.77], [-6.06, -7.27, 37.03], [-9.08, -8.72, 35.71], [-5.45, -8.72, 35.71], [-3.65, -0.92, 35.7], [-6.04, -1.98, 35.71], [-6.05, -7.27, 34.38], [-9.09, -8.72, 33.64], [-6.05, -7.27, 32.32], [-4.84, -1.45, 32.32], [-6.68, -2.37, 32.31], [-3.01, -0.52, 32.32], [-9.08, -8.72, 30.99], [-6.06, -7.27, 30.25], [-9.09, -8.72, 28.96], [-5.45, -8.72, 28.88], [-3.64, -0.92, 28.92], [-6.02, -1.99, 28.94], [-6.08, -7.24, 27.58], [-9.09, -8.72, 26.94], [-6.19, -7.31, 25.47], [-4.78, -1.45, 25.61], [-6.61, -2.44, 25.63], [-2.94, -0.6, 25.59], [-9.09, -8.72, 24.35], [-7.28, -4.36, 43.83], [-4.24, -2.91, 42.37], [-6.67, -5.82, 42.65], [-2.5, -3.85, 42.64], [-4.78, -4.87, 42.64], [-7.27, -4.36, 41.19], [-4.24, -2.91, 40.37], [-1.21, -1.45, 39.14], [-3.63, -4.36, 39.04], [-5.46, -5.28, 39.08], [-1.81, -3.45, 39.09], [-4.24, -2.9, 37.77], [-1.21, -1.45, 37.03], [-4.24, -2.9, 35.71], [-7.87, -2.9, 35.71], [-2.44, -3.83, 35.7], [-4.82, -4.89, 35.71], [-1.21, -1.45, 34.38], [-4.24, -2.91, 33.64], [-1.21, -1.45, 32.32], [-3.63, -4.36, 32.32], [-5.47, -5.28, 32.31], [-1.8, -3.43, 32.32], [-4.24, -2.9, 30.99], [-1.21, -1.45, 30.25], [-4.23, -2.91, 28.92], [-7.87, -2.89, 28.97], [-2.42, -3.82, 28.95], [-4.84, -4.9, 28.96], [-1.18, -1.48, 27.58], [-4.18, -2.97, 26.86], [-1.08, -1.41, 25.47], [-3.63, -4.36, 25.39], [-5.55, -5.27, 25.25], [-1.72, -3.45, 25.25], [-4.17, -2.82, 24.18]], "largest_force_eV_per_A": 0.038}, "run_times": ["structure search with the learned potential PET-MAD and D3 (208 atoms): 970 s on 16 vCPUs (AMD EPYC).", "r²SCAN+rVV10 potentials and edges of a bulk crystal in our DFT code, 2 runs (5 to 6 atoms): 3 to 6 s each on 16 vCPUs (AMD EPYC, Intel Xeon).", "HSE06 band edges of a bulk crystal in our DFT code, 2 runs (5 to 6 atoms): 5 s each on 16 vCPUs (AMD EPYC).", "r²SCAN+rVV10 relaxation of a slab in our DFT code, 3 runs (100 to 208 atoms): 61 to 692 s each on 16 vCPUs (AMD EPYC, Intel Xeon).", "r²SCAN+rVV10 single point of a slab in our DFT code, 3 runs (100 to 208 atoms): 51 to 350 s each on 16 vCPUs (AMD EPYC)."]}